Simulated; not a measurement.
{"formula": "LaAu2InGe", "space_group": "P4/nmm", "property": "Bader charges", "method": {"name": "r²SCAN, with Bader's analysis of the density", "program": "our DFT code", "known_error": "In our tests on over 100 crystals, our DFT code's and VASP's mean charges of an element differed by 0.01 e in the median, and by about 0.3 e at most, in perchlorates, where our DFT code's match a calculation with all the electrons."}, "notes": ["Sites are numbered by element in the order of the structure's list, and are given only where an element's atoms differ by 0.05 e or more.", "A Bader charge is not an oxidation state: in a salt it's usually smaller, and in an alloy it also counts how the atoms share the space.", "Our own script averages the atoms' charges, and gives any maximum of the density on a bond between two like atoms of a non-metal or metalloid to those atoms.", "Electrons between the atoms, as in an electride, count as an atom's unless the density has a maximum there.", "The values leave out spin–orbit coupling."], "values": {"mean_charges_e": {"La": 1.65, "Au": -1.0, "In": 0.35, "Ge": 0.0}, "charges_of_unlike_sites_e": {"Au1": -0.75, "Au2": -1.26}, "mean_basin_volumes_Å3": {"La": 22.9, "Au": 24.9, "In": 21.1, "Ge": 17.8}}, "structure": {"origin_choice": 2, "cell": {"a": 4.467, "c": 11.194}, "sites": [["La", "2c", 0.25, 0.25, 0.2265], ["Au", "2a", 0.75, 0.25, 0], ["Au", "2c", 0.25, 0.25, 0.6499], ["In", "2b", 0.75, 0.25, 0.5], ["Ge", "2c", 0.25, 0.25, 0.8721]], "relaxed_in": "r²SCAN", "starting_structure": "a guess, made by putting other elements into another crystal's structure, and relaxing or resizing it with learned potentials"}, "ground_state": {"method": "r²SCAN", "program": "our DFT code", "energy_above_hull_meV_per_atom": 0, "magnetic_order": "none"}, "run_times": {"this_property": ["Our DFT code, r²SCAN single point with Bader charges (10 atoms, 384 k-points): 27 s on 4 vCPUs (AMD EPYC)."]}}